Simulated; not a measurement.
{"formula": "La4FeOS6", "space_group": "Cm", "property": "band gap", "method": {"name": "HSE06, without phonons or spin–orbit coupling", "program": "dft", "known_error": "In our tests on 44 magnetic insulators of 3d metals, HSE06 missed the measured gap, mostly an edge of absorption, by 0.7 eV on average, and was usually too wide."}, "notes": ["Whether the gap is direct is judged in the zone of the magnetic cell, which is twice as large as the crystal's primitive cell and folds its bands.", "HSE06 can hold up moments and open a false gap in a compound that is really a metal, as many with one d electron or a mixed valence are.", "The remaining notes are on the crystal's structure and ground state.", "r²SCAN can choose the wrong magnetic order, or give one to a crystal that really has none."], "values": {"band_gap_eV": 1.89, "gap_type": "indirect", "least_direct_gap_eV": 1.95}, "structure": {"cell": {"a": 16.492, "b": 9.458, "c": 7.016, "beta": 90.97}, "sites": [["La", "2a", 0, 0, 0], ["La", "2a", 0.1359, 0, 0.4695], ["La", "2a", 0.4616, 0, 0.9712], ["La", "2a", 0.6015, 0, 0.508], ["La", "4b", 0.2023, 0.2023, 0.0076], ["La", "4b", 0.3981, 0.2065, 0.5015], ["Fe", "2a", 0.794, 0, 0.2686], ["Fe", "2a", 0.799, 0, 0.9167], ["O", "2a", 0.1337, 0, 0.1265], ["O", "2a", 0.466, 0, 0.6257], ["S", "2a", 0.2701, 0, 0.7287], ["S", "2a", 0.329, 0, 0.2287], ["S", "2a", 0.6667, 0, 0.9134], ["S", "2a", 0.9238, 0, 0.3778], ["S", "4b", 0.0322, 0.298, 0.2272], ["S", "4b", 0.0666, 0.2015, 0.7233], ["S", "4b", 0.2332, 0.3055, 0.3955], ["S", "4b", 0.3675, 0.3001, 0.896]], "relaxed_in": "r²SCAN", "starting_structure": "a guess, made by putting other elements into another crystal's structure, and relaxing or resizing it with learned potentials"}, "ground_state": {"method": "r²SCAN", "program": "dft", "energy_above_hull_meV_per_atom": 26, "band_gap_eV": 0.49, "magnetic_order": "antiferromagnetic"}, "notes_on_the_results": {"notes": ["The remaining notes are on the crystal's structure and ground state.", "The crystal's relaxation began in space group P3m1 with 24 atoms in the primitive cell, and didn't keep that symmetry."]}, "run_times": {"this_property": ["HSE06 single point with band energies (48 atoms, 4 k-points, bands at 3 k-points, spin-polarised): 94 s on 32 vCPUs (AMD EPYC)."]}}